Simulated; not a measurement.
{"formula": "KGa(CO3)2", "space_group": "R-3", "property": "effective masses", "method": {"name": "r²SCAN without spin–orbit coupling or phonons, as the bare bands' conductivity masses, averaged over each edge's carriers at 300 K", "program": "The DFT code and BoltzTraP2 26.3.1", "known_error": "We have no test on bands as narrow as its holes', whose masses depend strongly on the functional, and whose real carriers often hop as small polarons, while in our tests the electrons' masses of 12 semiconductors were 8% off HSE06's."}, "notes": ["A carrier's mass is the harmonic mean over directions.", "The distance to the next band is the least at one k-point, among the states within 0.1 eV of the edge.", "Values are capped at 50 mₑ. A heavier mass is only rough, and the interpolation's noise can make it far too light.", "Coordinates of k are in the reciprocal axes of the conventional cell.", "The remaining notes are on the crystal's structure and ground state.", "The gap in r²SCAN is typically 20 to 30% too narrow, by our tests."], "structure": {"cell": {"a": 4.748, "c": 18.24}, "sites": [["K", "3a", 0, 0, 0], ["Ga", "3b", 0, 0, 0.5], ["C", "6c", 0, 0, 0.2268], ["O", "18f", 0.0419, 0.4238, 0.8958]], "relaxed_in": "r²SCAN", "starting_structure": "a guess, made by putting other elements into another crystal's structure, and relaxing or resizing it with learned potentials"}, "values": {"electron_mass_mₑ": 1.0, "electron_masses_by_direction_mₑ": {"in the ab plane": 0.79, "along c": 3.1}, "electron_density_of_states_mass_mₑ": 1.2, "effective_density_of_conduction_states_at_300_K_per_cm3": 3.3e+19, "conduction_bottom_at": "zone-boundary point k = (0, 0, 1.5)", "distance_to_the_next_conduction_band_eV": 1.16, "hole_mass_mₑ": 7.1, "hole_masses_by_direction_mₑ": {"in the ab plane": 5.0, "along c": "over 50"}, "hole_density_of_states_mass_mₑ": 19, "effective_density_of_valence_states_at_300_K_per_cm3": 2e+21, "valence_top_at": "zone-boundary point k = (0.5, 0, 0.5)", "distance_to_the_next_valence_band_eV": 0.01}, "ground_state": {"method": "r²SCAN", "program": "dft", "energy_above_hull_meV_per_atom": 0, "magnetic_order": "none"}, "notes_on_the_results": {"notes": ["Holes, whose edge lies at the zone-boundary point k = (0.5, 0, 0.5): 4.97 mₑ in the ab plane and 57 along c, with a harmonic mean of 7.13. Their density-of-states mass, with all bands and valleys, is 18.7 mₑ. At the edge's own wavevector, the next band lies 0.24 eV lower. Among the states within 0.1 eV of the edge, that vertical distance falls to about 0.01 eV."]}, "run_times": {"this_property": ["r²SCAN single point with band energies, 2 runs (10 atoms, 81 k-points): 10 s (bands at 86 k-points) and 14 s (bands at 141 k-points) on 4 vCPUs (AMD EPYC).", "r²SCAN single point with band energies, 3 runs (10 atoms, 81 k-points): from 6 s to 10 s (both of those: bands at 320 k-points) on 16 vCPUs (AMD EPYC), summing to 24 s.", "BoltzTraP2, band interpolation and Boltzmann transport (10 atoms, 3 bands, 484 irreducible k-points): 8 s on 4 vCPUs (Intel Xeon).", "Together these used 8.5 vCPU-minutes."]}}